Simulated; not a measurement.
{"formula": "La2Cr3O12", "space_group": "Fddd", "property": "band gap", "method": {"name": "HSE06, without phonons or spin–orbit coupling, but for the values that name the coupling", "program": "dft", "known_error": "We have no test on chromates, and in our tests on 35 oxides of other early transition metals with wide gaps, HSE06 lay 1.0 eV above the measured edge of absorption on average."}, "notes": ["The chromate ion also absorbs light below this gap, by an excitation within the ion, so the gap is no edge of absorption."], "structure": {"origin_choice": 2, "cell": {"a": 6.494, "b": 10.489, "c": 31.517}, "sites": [["La", "16g", 0.125, 0.125, 0.2961], ["Cr", "8a", 0.125, 0.125, 0.125], ["Cr", "16g", 0.125, 0.125, 0.4613], ["O", "32h", 0.019, 0.2847, 0.3448], ["O", "32h", 0.0243, 0.2881, 0.6823], ["O", "32h", 0.0398, 0.2881, 0.0101]], "relaxed_in": "r²SCAN", "starting_structure": "a guess, made by putting other elements into another crystal's structure, and relaxing or resizing it with learned potentials"}, "values": {"band_gap_eV": 3.6, "gap_type": "direct", "valence_top_at": "Γ", "conduction_bottom_at": "Γ", "least_direct_gap_eV": 3.6, "band_gap_with_spin_orbit_eV": 3.6}, "ground_state": {"method": "r²SCAN", "program": "dft", "energy_above_hull_meV_per_atom": 0, "band_gap_eV": 2.53, "magnetic_order": "none"}, "notes_on_the_results": {"notes": ["Spin–orbit coupling doesn't change the gap in r²SCAN on this structure, and so is taken not to change HSE06's."]}, "run_times": {"this_property": ["HSE06 single point with band energies (34 atoms, 15 k-points, bands at 4 k-points): 33 s on 16 vCPUs (AMD EPYC).", "r²SCAN+SOC single point with band energies (34 atoms, 15 k-points, with a search for the band edges over many further k-points): 31 s on 16 vCPUs (AMD EPYC).", "Together these used 17 vCPU-minutes.", "Of these, the runs added for a study of the band edges with spin–orbit coupling (methods run: r²SCAN+SOC) used 8.3 vCPU-minutes.", "A calculation may also rest on runs that weren't added for it."]}}